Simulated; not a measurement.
{"formula": "BeIn2I4", "space_group": "P2_1", "property": "orbital make-up of the electronic states", "method": {"name": "r²SCAN+rVV10, with Löwdin's projections of the states", "program": "our DFT code", "known_error": "In our tests on 61 crystals, our DFT code and VASP agreed within 0.05 eV on a centre and 1 point on a share nine times in ten, but another choice of orbitals often changes a share by 10 to 60% of itself, and typically moves a centre by 0.1 eV, or by 0.3 for an early metal's d and 0.7 for a metal's p."}, "notes": ["Our DFT code projects the states on free atoms' orbitals, made orthogonal by Löwdin's method, and our own script averages over energy, so counts and shares are approximate.", "A shell's centre is the mean energy of the middle 80% of its filled states, over all its element's atoms, and its marks are the means around their 10% and 90% points. Its count includes its share of the bonds, so a formally empty shell has one too.", "Energies are from the valence-band top, and states are counted down to −17 eV. A shell may have gaps between its marks, so its centre is a mean and needn't be a level. Weight in a distant band can pull a mark far out, and the centre too.", "The shares of the highest filled and the lowest empty state are means over any states that are degenerate with them. Those within 0.3 eV can differ, since a flatter band nearby can outweigh that state.", "The rest of the states lies in shells that aren't named, such as most elements' outer s, or in no orbital, as between the atoms.", "These states are calculated without spin–orbit coupling, which would split I 5p and In 5p.", "The remaining notes are on the crystal's structure and ground state.", "The gap of a halide in r²SCAN+rVV10 is typically 25 to 35% too narrow, by our tests.", "With spin–orbit coupling a gap in r²SCAN+rVV10 is usually too narrow, so it needn't be nearer the real one than the gap without."], "structure": {"cell": {"a": 7.157, "b": 7.689, "c": 9.78, "beta": 109.98}, "sites": [["Be", "2a", 0.1974, 0, 0.2853], ["In", "2a", 0.2042, 0.4692, 0.5374], ["In", "2a", 0.2803, 0.4541, 0.0838], ["I", "2a", 0.0316, 0.7416, 0.7876], ["I", "2a", -0.0051, 0.7419, 0.2239], ["I", "2a", 0.3707, 0.0161, 0.5462], ["I", "2a", 0.4203, 0.0081, 0.1484]], "relaxed_in": "r²SCAN+rVV10", "starting_structure": "a guess, made by putting other elements into another crystal's structure, and relaxing or resizing it with learned potentials"}, "values": {"filled_shells": {"In 5s": {"electrons_per_atom": 1.9, "centre_eV": -2.79, "lower_mark_eV": -4.8, "upper_mark_eV": -0.4}, "In 5p": {"electrons_per_atom": 0.9, "centre_eV": null, "lower_mark_eV": null, "upper_mark_eV": -1.2}, "I 5p": {"electrons_per_atom": 5.1, "centre_eV": -2.22, "lower_mark_eV": -4.3, "upper_mark_eV": -0.9}}, "shares_within_0.3_eV_of_the_valence_band_top_percent": {"I 5p": 58, "In 5s": 38, "In 5p": 2, "the rest": 2}, "shares_within_0.3_eV_of_the_conduction_band_bottom_percent": {"In 5p": 76, "I 5p": 5, "the rest": 19}, "shares_of_the_highest_filled_state_percent": {"I 5p": 56, "In 5s": 40, "In 5p": 3, "the rest": 2}, "shares_of_the_lowest_empty_state_percent": {"In 5p": 73, "I 5p": 3, "the rest": 25}}, "ground_state": {"method": "r²SCAN+rVV10", "program": "our DFT code", "energy_above_hull_meV_per_atom": 12, "magnetic_order": "none"}, "notes_on_the_results": {"notes": ["Part of In 5p lies far down, among the s bands, which pull its lower mark down to −12.5 eV, and can pull its centre too, which comes out at −3.64 eV, so neither is given as a value."]}, "run_times": {"this_property": ["Our DFT code, r²SCAN+rVV10 single point with density of states (14 atoms, 48 k-points, 432-point k-mesh for the density of states): 3.3 min on 16 vCPUs (Intel Xeon)."]}}